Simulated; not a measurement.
{"formula": "BaMg2Ni9", "space_group": "R-3m", "property": "plasma frequency and Fermi velocity", "method": {"name": "r²SCAN", "program": "The DFT code and BoltzTraP2 26.3.1", "known_error": "In our tests on 28 metals, its plasma frequencies missed the measured ones by 13% in the median and were mostly too high, most of all in the magnets Fe and FeSn, at 1.7 and 2.6 times the measured."}, "notes": ["BoltzTraP2 interpolated the bands from 396 irreducible k-points. The sums over the Fermi surface are at 300 K, without spin–orbit coupling. The plasma frequency is Drude's, unscreened. All electrons are taken to have one mean free path λ, which isn't calculated. Correlations that make electrons heavier are left out.", "These are the figures of the magnetic order that is given, and can change much with that order.", "The remaining notes are on the crystal's structure and ground state.", "r²SCAN can give a metal moments that are too large, or that the real one lacks, and can choose the wrong order."], "structure": {"cell": {"a": 4.927, "c": 23.567}, "sites": [["Ba", "3a", 0, 0, 0], ["Mg", "6c", 0, 0, 0.1454], ["Ni", "3b", 0, 0, 0.5], ["Ni", "6c", 0, 0, 0.3338], ["Ni", "18h", 0.1648, 0.8352, 0.2471]], "relaxed_in": "r²SCAN", "starting_structure": "a guess, made by putting other elements into another crystal's structure, and relaxing or resizing it with learned potentials"}, "values": {"plasma_frequency_eV": 3.09, "rms_fermi_velocity_1e5_m_per_s": 2.52, "resistivity_times_mean_free_path_1e-16_ohm_m2": 15.2, "lowest_plasma_frequency_eV": 2.66, "highest_plasma_frequency_eV": 3.28, "resistivity_times_mean_free_path_along_best_axis_1e-16_ohm_m2": 13.5, "resistivity_times_mean_free_path_along_worst_axis_1e-16_ohm_m2": 20.5, "spin_polarisation_of_current_percent": 24}, "ground_state": {"method": "r²SCAN", "program": "dft", "energy_above_hull_meV_per_atom": 100, "magnetic_order": "ferromagnetic"}, "notes_on_the_results": {"notes": ["The plasma frequency is 3.28 eV in the ab plane and 2.66 along c, with a root mean square of 3.09.", "The resistivity times λ is 13.5 × 10⁻¹⁶ Ω m² in the ab plane and 20.5 along c, with a harmonic mean of 15.2.", "The mean plasma frequency is 2.43 eV for the majority spin and 1.90 eV for the minority spin, which add in squares. In these sums the two spins have 0.22 and 0.57 states per eV and atom, with root-mean-square velocities of 3.78 and 1.83 × 10⁵ m/s. With one relaxation time, the current's spin polarisation is 24%, in favour of the majority spin."]}, "run_times": {"this_property": ["r²SCAN single point with band energies, 5 runs (12 atoms, 784 k-points, spin-polarised): from 51 s (bands at 320 k-points) to 1.8 min (bands at 396 k-points) on 16 vCPUs, summing to 5.8 min.", "BoltzTraP2, band interpolation and Boltzmann transport, 3 runs (12 atoms, 21 bands): from 8 s (58 irreducible k-points) to 9 s (396 irreducible k-points) on 4 vCPUs (Intel Xeon), summing to 25 s.", "Together these used 95 vCPU-minutes."]}}